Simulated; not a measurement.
{"material": "P6₃/mmc InGaO₃(10-12) on P-4m2 HgCdTe₂(001) [zincblende (100)]", "family": "junctions of semiconductors and insulators", "design": {"substrate": "HgCdTe2", "film": "InGaO3", "fit": 1}, "method": "One abrupt interface between two stoichiometric slabs in vacuum, at 0 K, with the film strained to the substrate. Indices are on the axes of each space group's standard setting. Each crystal was relaxed beforehand in r²SCAN+rVV10 in VASP. The learned potential PET-MAD ranked its faces and endings, and with D3 chose the arrangement, and but for magnetic metals and some other magnets set the film's thinning and inner displacements and each slab's far face, which DFT holds as they are. r²SCAN+rVV10 in our DFT code (PAW, 480 eV, dipole correction) relaxed up to 6 Å on each side of the interface, and the same atoms of each slab alone, for up to three pairs of endings. The values are those of the pair with the highest work of separation less the cost of its two cuts, which is the potential's less what the bare slabs gain in DFT. Band edges are those of the unstrained bulk crystals in HSE06, plus any spin–orbit shift from r²SCAN in VASP, lined up by the atoms' potentials in each slab's middle, and followed to the interface along any field there.", "check_against_measurements": {"summary": "The valence offsets were compared with published measurements on 103 pairs, whatever face was measured, and the conduction offsets on 40, many of them derived from measured gaps. They were 0.91 and 0.93 eV off (root mean square). Half of the valence offsets were within 0.38 eV, but 19 missed by over 1 eV, and the worst by 3.9 eV. Sorted afterwards, those with a face that is said to be made neutral by a partly filled plane, or with a warning of a field, did no better than predicting no change, and those with a gap of over 6 eV were about 1.2 eV off. The work and the dipole are unchecked. About a fifth of the library was added after this comparison: most of its magnets, ordered alloys and semimetals, every crystal of over 24 atoms, and those with Pr, Nd or a noble gas.", "properties": {"valence offset": {"bar": "missed, with a mean error in a change of 0.92 eV, against a bar of 0.35 and 1.76 for predicting no change", "least_change_taken_as_resolved": "0.95 eV"}, "conduction offset": {"bar": "missed, with a mean error in a change of 0.70 eV, against a bar of 0.35 and 1.42 for predicting no change", "least_change_taken_as_resolved": "0.95 eV"}}}, "warnings": ["Spin–orbit coupling may close or invert HgCdTe₂'s gap, which these edges don't allow for, so they may be out by a few tenths of an eV.", "Under this face, HgCdTe₂'s ordered cell has planes with unlike shares of Hg and Cd, where a random alloy's are alike. So its bare levels and the values belong to this ordering and ending, and needn't be the alloy's.", "HgCdTe₂ is a small ordered cell, which stands for a crystal whose mixed atoms are usually disordered. Its gap and band edges may differ from a random one's by a few tenths of an eV.", "Nothing tests how far the two crystals would react in time, or whether this interface could be grown. Other faces, endings or oxygen contents can give very different values."], "caution": "Some of these results are doubtful; see the notes after them.", "substrate": {"formula": "HgCdTe2", "space_group": "P-4m2", "lattice_lengths_A": [4.609, 4.609, 6.555], "face": "(001)", "cells_in_the_ending": 2, "outer_planes_before_relaxing": "Hg, Te₂ at 1.6 Å", "on_the_relaxed_bare_face": "each element's outermost atom lies at a depth of 0.0 Å for Hg, 0.1 Å for Te and 1.8 Å for Cd", "hse06_gap_eV": 0.43, "r2scan_rvv10_gap_without_spin_orbit_coupling_eV": 0.29, "spin_orbit_coupling_included": true, "bare_ionisation_energy_eV": 5.08, "bare_electron_affinity_eV": 4.64}, "film": {"formula": "InGaO3", "space_group": "P6_3/mmc", "lattice_lengths_A": [3.322, 3.322, 12.027], "face": "(10-12)", "cells_in_the_ending": 1, "outer_planes_before_relaxing": "O₂, GaO at 0.9 Å, In₂ at 1.3 Å, GaO at 1.7 Å (the cut goes through a plane of O₄, and leaves it partly filled, with O₂)", "on_the_relaxed_bare_face": "each element's outermost atom lies at a depth of 0.0 Å for O, 0.9 Å for Ga and 1.1 Å for In", "note": "The lattice lengths are the unstrained crystal's, and the bare levels the strained film's.", "hse06_gap_eV": 3.3, "r2scan_rvv10_gap_without_spin_orbit_coupling_eV": 2.19, "spin_orbit_coupling_included": true, "bare_ionisation_energy_eV": 9.18, "bare_electron_affinity_eV": 5.88}, "fit": "2 cells of InGaO₃(10-12) on 4 of HgCdTe₂(001), with [1-210] along [110], in 85.0 Å² and 204 atoms; the film is strained by −1.9% and −2.2% in the plane and +1.9% along its normal", "values": {"valence_offset_eV": -3.18, "conduction_offset_eV": -0.32, "work_of_separation_J_per_m2": 0.43, "shortest_distance_across_A": 2.55, "interface_dipole_eV": 0.92, "alignment": "staggered (type II), with the lower conduction edge in InGaO₃ and the higher valence edge in HgCdTe₂"}, "standard_errors": {"valence_offset_eV": 0.2, "conduction_offset_eV": 0.2, "interface_dipole_eV": 0.2}, "definitions": {"valence_offset_eV": "The film's valence edge less the substrate's.", "conduction_offset_eV": "The film's conduction edge less the substrate's.", "work_of_separation_J_per_m2": "The energy to part the interface into two relaxed slabs, with the film still strained.", "shortest_distance_across_A": "The shortest distance between an atom of the substrate and one of the film.", "interface_dipole_eV": "How far joining raises the film's levels against the substrate's, from where a common vacuum level puts them.", "standard_errors": "Rough allowances for tied endings, a field in a slab, charge in r²SCAN's bands or a semimetal's gap on the k-mesh. They aren't statistical, and leave out the method's own error."}, "search": ["the learned potential PET-MAD, with D3's dispersion, relaxed 32 placings, and has a work of separation of 0.51 J/m² for this one", "HgCdTe₂(001) is made neutral by a partly filled outer plane, and ends, before relaxing and in 2 cells of its face, in Hg, Te₂ at 1.6 Å", "InGaO₃ ends, before relaxing and in one cell of its face, in O₂, GaO at 0.9 Å, In₂ at 1.3 Å, GaO at 1.7 Å (the cut goes through a plane of O₄, and leaves it partly filled, with O₂)", "HgCdTe₂'s indices are on its ordered cell's axes, and its (001) is the (100) face of its parent zincblende"], "other_endings": [], "bonding": "shortest distance across 2.55 Å (O–Hg, the film's atom first); contacts within 1.17 times their covalent radii and 0.7 Å of both atoms' shortest: In–Te 1.2 per nm² at 3.17 Å", "structure": {"cell_A": [[4.609, 4.609, 0.0], [-9.218, 9.218, 0.0], [0.0, 0.0, 57.6]], "symbols": "Hg Te Te Cd Cd Te Te Hg Hg Te Te Cd Cd Te Te Hg Hg Te Te Cd Cd Te Te Hg Hg Te Te Cd Cd Te Te Hg Hg Te Te Cd Cd Te Te Hg Hg Te Te Cd Cd Te Te Hg Hg Te Te Cd Cd Te Te Hg Hg Te Te Cd Cd Te Te Hg O O Ga O In In O Ga O O O O Ga O In In O Ga O O O O Ga O In In O Ga O O O O Ga O In In O Ga O O O O Ga O In In O Ga O O O O Ga O In In O Ga O O O O Ga O In In O Ga O O O O Ga O In In O Ga O O O O Ga O In In O Ga O O O O Ga O In In O Ga O O O O Ga O In In O Ga O O O O Ga O In In O Ga O O O O Ga O In In O Ga O O O O Ga O In In O Ga O O", "substrate_atoms": 64, "positions_from_the_learned_potential_A": [[0.0, 0.0, 7.0], [0.0, 6.58, 7.1], [-0.0, 2.63, 7.11], [-6.91, 11.51, 8.8], [2.3, 6.9, 8.81], [2.32, 4.6, 10.44], [-2.32, 4.6, 10.44], [0.0, 0.0, 12.09], [0.0, 4.61, 12.09], [-0.0, 6.91, 13.73], [0.0, 2.3, 13.73], [2.3, 2.3, 15.36], [2.3, 6.91, 15.36], [2.3, 4.61, 17.0], [-2.3, 4.61, 17.0], [0.0, 0.0, 18.64], [0.0, 4.61, 18.64], [-0.0, 6.91, 20.29], [0.0, 2.3, 20.29], [2.3, 2.3, 21.92], [2.3, 6.91, 21.92], [2.3, 4.61, 23.55], [-2.3, 4.61, 23.55], [0.0, 0.0, 25.2], [0.0, 4.61, 25.2], [0.01, 6.87, 26.87], [-0.05, 2.31, 26.93], [2.22, 2.42, 28.61], [2.26, 6.8, 28.58], [2.54, 4.59, 30.4], [-2.79, 4.61, 30.2], [-0.12, 4.57, 30.34], [-4.61, 4.61, 7.0], [-4.61, 11.19, 7.1], [-4.61, 7.24, 7.11], [-2.3, 6.91, 8.8], [-2.31, 11.51, 8.81], [-2.29, 9.21, 10.44], [-6.93, 9.21, 10.44], [-4.61, 4.61, 12.09], [-4.61, 9.22, 12.09], [-4.61, 11.52, 13.73], [-4.61, 6.91, 13.73], [-2.3, 6.91, 15.36], [-2.3, 11.52, 15.36], [-2.3, 9.22, 17.0], [-6.91, 9.22, 17.0], [-4.61, 4.61, 18.64], [-4.61, 9.22, 18.64], [-4.61, 11.52, 20.29], [-4.61, 6.91, 20.29], [-2.3, 6.91, 21.92], [-2.3, 11.52, 21.92], [-2.3, 9.22, 23.55], [-6.91, 9.22, 23.55], [-4.61, 4.61, 25.2], [-4.61, 9.22, 25.2], [-4.75, 11.52, 26.88], [-4.64, 6.94, 26.8], [-2.36, 6.89, 28.39], [-2.38, 11.41, 28.31], [-1.85, 9.2, 29.86], [-7.18, 9.11, 30.12], [-4.47, 9.46, 30.47], [-3.3, 4.48, 50.6], [-6.04, 7.23, 50.4], [-2.8, 10.9, 49.71], [3.25, 4.84, 49.88], [-0.2, 8.3, 49.56], [-8.55, 9.73, 49.22], [-4.09, 12.19, 49.06], [2.24, 5.85, 48.72], [1.04, 7.05, 48.1], [-2.19, 10.29, 48.0], [-0.82, 2.01, 47.93], [-4.05, 5.24, 48.04], [-5.26, 6.44, 47.19], [-8.35, 9.53, 47.05], [-2.88, 4.06, 46.73], [-3.93, 12.02, 46.72], [-6.48, 7.66, 46.25], [-0.35, 1.54, 46.14], [-1.61, 2.79, 45.43], [-4.69, 5.87, 45.42], [3.37, 4.73, 45.31], [-2.02, 5.51, 45.38], [-3.25, 6.73, 44.51], [-4.05, 12.14, 44.5], [1.51, 6.59, 44.06], [-6.56, 7.74, 44.06], [-4.46, 7.96, 43.62], [3.95, 4.14, 43.61], [2.73, 5.38, 42.77], [-0.38, 8.47, 42.77], [-8.43, 9.61, 42.71], [-2.32, 3.49, 42.72], [-3.55, 4.72, 41.87], [-6.64, 7.82, 41.85], [-1.09, 2.28, 41.42], [-2.24, 10.34, 41.42], [-4.75, 5.95, 40.98], [-7.86, 9.04, 40.97], [0.13, 1.06, 40.12], [-2.98, 4.15, 40.12], [-4.11, 12.2, 40.07], [-0.31, 3.79, 40.07], [-1.54, 5.01, 39.22], [-2.33, 10.42, 39.21], [3.22, 4.87, 38.78], [-4.84, 6.03, 38.77], [-2.74, 6.25, 38.34], [-3.55, 11.64, 38.32], [-4.77, 12.89, 37.41], [1.35, 6.77, 37.5], [-6.72, 7.89, 37.4], [-0.58, 1.77, 37.4], [-1.83, 3.0, 36.64], [-4.87, 6.09, 36.52], [-8.57, 9.76, 36.07], [-0.49, 8.61, 36.14], [-3.01, 4.17, 35.61], [-6.15, 7.3, 35.7], [-7.39, 8.54, 34.77], [-1.21, 2.42, 34.93], [-2.36, 10.48, 34.79], [1.49, 2.06, 34.57], [0.23, 3.3, 34.15], [-0.45, 8.52, 33.71], [-4.13, 12.24, 33.37], [-2.92, 4.13, 33.35], [-0.77, 4.33, 32.99], [-1.71, 9.78, 33.11], [-5.45, 6.63, 32.46], [-7.67, 9.04, 32.09], [-0.99, 6.78, 50.6], [-3.74, 9.53, 50.4], [-5.11, 8.6, 49.71], [0.95, 2.54, 49.88], [-2.51, 5.99, 49.56], [-6.24, 12.04, 49.22], [-6.39, 9.88, 49.06], [-0.06, 3.55, 48.72], [-1.26, 4.75, 48.1], [-4.5, 7.98, 48.0], [1.48, 4.31, 47.93], [-1.75, 7.55, 48.04], [-2.95, 8.75, 47.19], [-6.05, 11.84, 47.05], [-0.58, 6.37, 46.73], [-6.23, 9.72, 46.72], [-4.17, 9.96, 46.25], [1.95, 3.84, 46.14], [0.69, 5.1, 45.43], [-2.38, 8.17, 45.42], [1.07, 2.42, 45.31], [0.28, 7.81, 45.38], [-0.95, 9.04, 44.51], [-6.35, 9.83, 44.5], [-0.8, 4.29, 44.06], [-4.25, 10.05, 44.06], [-2.15, 10.27, 43.62], [1.65, 1.83, 43.61], [0.43, 3.07, 42.77], [-2.69, 6.16, 42.77], [-6.12, 11.91, 42.71], [-0.01, 5.8, 42.72], [-1.24, 7.02, 41.87], [-4.34, 10.13, 41.85], [1.21, 4.58, 41.42], [-4.54, 8.04, 41.42], [-2.45, 8.26, 40.98], [-5.56, 11.35, 40.97], [2.44, 3.37, 40.12], [-0.68, 6.46, 40.12], [-6.42, 9.9, 40.07], [2.0, 6.09, 40.07], [0.77, 7.32, 39.22], [-4.63, 8.12, 39.21], [0.92, 2.57, 38.78], [-2.53, 8.33, 38.77], [-0.44, 8.55, 38.34], [-5.85, 9.34, 38.32], [-7.08, 10.56, 37.4], [-0.99, 4.47, 37.47], [-4.39, 10.18, 37.44], [1.73, 4.06, 37.4], [0.5, 5.32, 36.69], [-2.59, 8.36, 36.5], [-6.25, 12.06, 36.11], [-2.77, 6.24, 36.17], [-0.69, 6.52, 35.73], [-3.8, 9.62, 35.71], [-4.99, 10.9, 34.9], [1.05, 4.8, 34.94], [-4.78, 8.24, 34.81], [3.75, 4.35, 34.51], [2.52, 5.61, 34.06], [-2.71, 6.24, 33.8], [-6.3, 9.92, 33.5], [-0.55, 6.37, 33.62], [1.46, 6.65, 32.96], [-4.04, 7.43, 33.25], [-3.27, 8.94, 32.66], [-5.26, 11.09, 32.13]], "relaxed_positions_A": [[0.0, 0.0, 7.0], [0.0, 6.58, 7.1], [-0.0, 2.63, 7.11], [-6.91, 11.51, 8.8], [2.3, 6.9, 8.81], [2.32, 4.6, 10.44], [-2.32, 4.6, 10.44], [0.0, 0.0, 12.09], [0.0, 4.61, 12.09], [0.0, 6.91, 13.73], [0.0, 2.3, 13.73], [2.3, 2.3, 15.36], [2.3, 6.91, 15.36], [2.3, 4.61, 17.0], [-2.3, 4.61, 17.0], [0.0, 0.0, 18.64], [0.0, 4.61, 18.64], [0.0, 6.91, 20.29], [0.0, 2.3, 20.29], [2.3, 2.3, 21.92], [2.3, 6.91, 21.92], [2.3, 4.61, 23.55], [-2.3, 4.61, 23.55], [0.0, 0.0, 25.2], [0.0, 4.61, 25.2], [0.04, 6.87, 26.87], [-0.03, 2.32, 26.9], [2.3, 2.29, 28.54], [2.29, 6.76, 28.59], [2.56, 4.53, 30.35], [-2.76, 4.6, 30.25], [-0.09, 4.51, 30.39], [-4.61, 4.61, 7.0], [-4.61, 11.19, 7.1], [-4.61, 7.24, 7.11], [-2.3, 6.91, 8.8], [-2.31, 11.51, 8.81], [-2.29, 9.21, 10.44], [-6.93, 9.21, 10.44], [-4.61, 4.61, 12.09], [-4.61, 9.22, 12.09], [-4.61, 11.52, 13.73], [-4.61, 6.91, 13.73], [-2.3, 6.91, 15.36], [-2.3, 11.52, 15.36], [-2.3, 9.22, 17.0], [-6.91, 9.22, 17.0], [-4.61, 4.61, 18.64], [-4.61, 9.22, 18.64], [-4.61, 11.52, 20.29], [-4.61, 6.91, 20.29], [-2.3, 6.91, 21.92], [-2.3, 11.52, 21.92], [-2.3, 9.22, 23.55], [-6.91, 9.22, 23.55], [-4.61, 4.61, 25.2], [-4.61, 9.22, 25.2], [-4.66, 11.52, 26.81], [-4.5, 6.92, 26.75], [-2.31, 6.95, 28.48], [-2.24, 11.62, 28.25], [-1.84, 9.32, 29.85], [-7.07, 9.12, 30.05], [-4.45, 9.54, 30.46], [-3.28, 4.44, 50.66], [-6.02, 7.19, 50.46], [-2.78, 10.87, 49.77], [3.27, 4.81, 49.94], [-0.18, 8.26, 49.62], [-8.53, 9.7, 49.27], [-4.07, 12.15, 49.11], [2.26, 5.82, 48.78], [1.06, 7.02, 48.16], [-2.17, 10.25, 48.06], [-0.8, 1.97, 47.98], [-4.03, 5.2, 48.1], [-5.24, 6.41, 47.25], [-8.33, 9.5, 47.11], [-2.86, 4.03, 46.79], [-3.91, 11.98, 46.78], [-6.46, 7.62, 46.31], [-0.34, 1.5, 46.2], [-1.59, 2.76, 45.49], [-4.67, 5.83, 45.47], [3.39, 4.69, 45.36], [-2.0, 5.47, 45.44], [-3.23, 6.69, 44.57], [-4.03, 12.1, 44.55], [1.52, 6.55, 44.12], [-6.54, 7.71, 44.12], [-4.44, 7.93, 43.68], [3.97, 4.1, 43.67], [2.75, 5.34, 42.82], [-0.36, 8.43, 42.83], [-8.41, 9.57, 42.77], [-2.3, 3.46, 42.78], [-3.53, 4.68, 41.93], [-6.62, 7.79, 41.91], [-1.07, 2.24, 41.48], [-2.22, 10.3, 41.47], [-4.73, 5.92, 41.04], [-7.84, 9.01, 41.03], [0.15, 1.03, 40.18], [-2.96, 4.12, 40.18], [-4.09, 12.17, 40.13], [-0.29, 3.75, 40.13], [-1.52, 4.98, 39.28], [-2.31, 10.38, 39.27], [3.24, 4.84, 38.83], [-4.82, 5.99, 38.83], [-2.72, 6.21, 38.39], [-3.53, 11.6, 38.38], [-4.73, 12.86, 37.53], [1.37, 6.72, 37.57], [-6.69, 7.85, 37.48], [-0.57, 1.74, 37.48], [-1.83, 3.0, 36.7], [-4.9, 6.06, 36.64], [-8.55, 9.73, 36.14], [-0.53, 8.62, 36.15], [-3.02, 4.17, 35.69], [-6.15, 7.28, 35.73], [-7.34, 8.51, 34.83], [-1.24, 2.42, 35.01], [-2.3, 10.38, 34.9], [1.48, 2.14, 34.86], [0.21, 3.26, 34.19], [-0.45, 8.49, 33.77], [-4.3, 12.47, 33.39], [-2.92, 4.1, 33.38], [-0.77, 4.28, 33.02], [-1.73, 9.76, 33.17], [-5.47, 6.61, 32.54], [-8.54, 9.78, 32.69], [-0.98, 6.75, 50.66], [-3.72, 9.49, 50.46], [-5.09, 8.56, 49.77], [0.97, 2.5, 49.94], [-2.49, 5.96, 49.62], [-6.22, 12.0, 49.27], [-6.37, 9.84, 49.11], [-0.04, 3.51, 48.78], [-1.24, 4.71, 48.16], [-4.48, 7.95, 48.06], [1.5, 4.28, 47.98], [-1.73, 7.51, 48.1], [-2.93, 8.71, 47.25], [-6.03, 11.8, 47.11], [-0.56, 6.33, 46.79], [-6.21, 9.68, 46.78], [-4.15, 9.93, 46.31], [1.97, 3.8, 46.2], [0.71, 5.06, 45.49], [-2.36, 8.13, 45.47], [1.09, 2.38, 45.36], [0.3, 7.77, 45.44], [-0.93, 9.0, 44.57], [-6.33, 9.8, 44.55], [-0.78, 4.25, 44.12], [-4.23, 10.01, 44.12], [-2.13, 10.23, 43.68], [1.67, 1.8, 43.67], [0.45, 3.04, 42.82], [-2.67, 6.13, 42.83], [-6.1, 11.87, 42.77], [0.01, 5.76, 42.78], [-1.22, 6.99, 41.93], [-4.32, 10.09, 41.91], [1.23, 4.54, 41.48], [-4.53, 8.0, 41.47], [-2.43, 8.22, 41.04], [-5.54, 11.31, 41.03], [2.46, 3.33, 40.18], [-0.66, 6.42, 40.18], [-6.4, 9.86, 40.13], [2.02, 6.05, 40.13], [0.79, 7.28, 39.28], [-4.61, 8.08, 39.27], [0.94, 2.53, 38.83], [-2.51, 8.29, 38.83], [-0.42, 8.51, 38.39], [-5.83, 9.3, 38.38], [-7.08, 10.5, 37.53], [-0.95, 4.42, 37.56], [-4.41, 10.18, 37.48], [1.74, 4.04, 37.49], [0.5, 5.29, 36.73], [-2.6, 8.38, 36.63], [-6.17, 11.96, 36.24], [-2.83, 6.28, 36.17], [-0.73, 6.51, 35.82], [-3.83, 9.6, 35.7], [-5.04, 10.82, 34.88], [0.97, 4.84, 34.96], [-4.63, 8.07, 34.95], [3.64, 4.32, 34.84], [2.54, 5.59, 34.14], [-2.7, 6.21, 33.82], [-6.62, 10.13, 33.39], [-0.52, 6.32, 33.69], [1.49, 6.61, 33.01], [-4.04, 7.43, 33.27], [-3.23, 8.9, 32.64], [-5.34, 11.2, 32.18]], "largest_force_eV_per_A": 0.072}, "notes_on_the_results": {"warnings": ["HgCdTe₂'s bare levels, and so the dipole, are those of its partly filled plane, and may be far from a real surface's. So may the line-up, where the crystals hardly bond.", "InGaO₃'s bare levels, and so the dipole, are those of its partly filled plane, and may be far from a real surface's. So may the line-up, where the crystals hardly bond.", "In r²SCAN's narrower gaps the two crystals' bands overlap, so charge that passes between them may make the offsets too small.", "The joined cell has rearranged, moving an atom of Hg in HgCdTe₂ by 1.4 Å, and another search could end elsewhere.", "Alone, the slab of HgCdTe₂ has rearranged, moving an atom of Hg by 1.5 Å, much as in the joined cell. Its bare levels are that slab's, and the work is measured against it."]}, "run_times": ["structure search with the learned potential PET-MAD and D3 (204 atoms): 663 s on 16 vCPUs (AMD EPYC).", "r²SCAN+rVV10 potentials and edges of a bulk crystal in our DFT code, 2 runs (4 to 10 atoms): 4 to 6 s each on 16 vCPUs (AMD EPYC).", "HSE06 band edges of a bulk crystal in our DFT code, 2 runs (4 to 10 atoms): 8 s each on 16 vCPUs (AMD EPYC).", "r²SCAN+rVV10 relaxation of a slab in our DFT code, 3 runs (64 to 204 atoms): 122 to 2,784 s each on 16 vCPUs (Intel Xeon).", "r²SCAN+rVV10 single point of a slab in our DFT code, 3 runs (64 to 204 atoms): 67 to 770 s each on 16 vCPUs (AMD EPYC, Intel Xeon)."]}